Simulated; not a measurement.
{"series": "Paramagnetic pairs with Si on a site of La in hexagonal La₂O₃, at the charge +1", "what_changes": "its partner (a small v is a vacancy)", "about": "These values are gathered from the members' own records, and the series may have further members that aren't given here. A pair of members is compared in the methods that have both. The methods disagree on it if two put it in opposite orders, each by more than any stated margin, and it's otherwise too close to tell if one is within that margin. Signs are counted likewise. A percentage is null where the mean size is within the margin. Agreement between methods doesn't show that they're right.", "quantities": [{"quantity": "the principal hyperfine coupling of ¹³⁹La, for the shell and along the axis where it's largest in HSE06, in MHz", "methods_and_checks": ["These are calculated by DFT in VASP, in HSE06, a dielectric-dependent PBE0, r²SCAN and PBEsol, all at HSE06's static structure, with no spin–orbit coupling. Even in the hybrids, a small isotropic part can be off by tens of per cent or more for that reason, as each record's tests on radicals show. Each cell has one k-point. For the same spin density a coupling goes as 1/S. Against measured couplings, HSE06's median error in size was 7% for nuclei other than transition-metal guests' own, which passed our check, and 39% for those, which missed it: d³ and d⁵ ions were too small, and the d⁷ and d⁸ ions of Co, Ni and Cu too large."], "members": [{"member": "F_O, S = 1/2", "note": "on site 1 of O's 2 kinds (6 La at a mean 2.73 Å in the crystal); never the lowest charge; its spin is spread widely"}, {"member": "Ge_La, S = 1/2", "note": "never the lowest charge", "HSE06": 20.8, "DD-PBE0": 21.5, "r²SCAN": 22.9, "PBEsol": 27.7}, {"member": "H_i, S = 1/2", "note": "never the lowest charge; its spin is spread widely", "HSE06": 93.8}, {"member": "Hf_La, S = 1/2", "note": "never the lowest charge", "HSE06": 55.1, "DD-PBE0": 54.7, "r²SCAN": 63.5}, {"member": "N_O, S = 1/2", "note": "on site 1 of O's 2 kinds (6 La at a mean 2.73 Å in the crystal); never the lowest charge", "HSE06": 409.0, "DD-PBE0": 406.0, "r²SCAN": 440.0, "PBEsol": 374.0}, {"member": "Sr_La, S = 1/2", "note": "perhaps not the lowest state", "HSE06": 72.0, "DD-PBE0": 69.0, "r²SCAN": 79.9, "PBEsol": 41.2}, {"member": "Zr_La, S = 1/2", "note": "a small coupling of Zr is rough; the PAW file's error in its metal's a is large; never the lowest charge", "HSE06": 22.0, "DD-PBE0": 22.4, "r²SCAN": 22.2, "PBEsol": 25.5}]}, {"quantity": "the principal hyperfine coupling of ¹⁷O, for the shell and along the axis where it's largest in HSE06, in MHz", "methods_and_checks": ["These are calculated by DFT in VASP, in HSE06, a dielectric-dependent PBE0, r²SCAN and PBEsol, all at HSE06's static structure, with no spin–orbit coupling. Even in the hybrids, a small isotropic part can be off by tens of per cent or more for that reason, as each record's tests on radicals show. Each cell has one k-point. For the same spin density a coupling goes as 1/S. Against measured couplings, HSE06's median error in size was 7% for nuclei other than transition-metal guests' own, which passed our check, and 39% for those, which missed it: d³ and d⁵ ions were too small, and the d⁷ and d⁸ ions of Co, Ni and Cu too large."], "members": [{"member": "F_O, S = 1/2", "note": "on site 1 of O's 2 kinds (6 La at a mean 2.73 Å in the crystal); never the lowest charge; its spin is spread widely", "HSE06": -11.2}, {"member": "Ge_La, S = 1/2", "note": "never the lowest charge", "HSE06": -91.6, "DD-PBE0": -91.1, "r²SCAN": -96.7, "PBEsol": -82.3}, {"member": "H_i, S = 1/2", "note": "never the lowest charge; its spin is spread widely", "HSE06": -11.0}, {"member": "Hf_La, S = 1/2", "note": "never the lowest charge", "HSE06": -8.43, "DD-PBE0": -8.37, "r²SCAN": -10.3, "PBEsol": -4.8}, {"member": "N_O, S = 1/2", "note": "on site 1 of O's 2 kinds (6 La at a mean 2.73 Å in the crystal); never the lowest charge", "HSE06": -15.5, "DD-PBE0": -15.4, "r²SCAN": -17.8, "PBEsol": -18.4}, {"member": "Sr_La, S = 1/2", "note": "perhaps not the lowest state", "HSE06": -295.0, "DD-PBE0": -291.0, "r²SCAN": -323.0, "PBEsol": -197.0}, {"member": "Zr_La, S = 1/2", "note": "a small coupling of Zr is rough; the PAW file's error in its metal's a is large; never the lowest charge", "HSE06": -19.2, "DD-PBE0": -19.3, "r²SCAN": -21.7, "PBEsol": -17.0}]}]}